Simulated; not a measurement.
{"formula": "LaCu2InGe", "space_group": "P4/nmm", "property": "plasma frequency and Fermi velocity", "method": {"name": "r²SCAN", "program": "The DFT code and BoltzTraP2 26.3.1", "known_error": "In our tests on 28 metals, its plasma frequencies missed the measured ones by 13% in the median and were mostly too high, most of all in the magnets Fe and FeSn, at 1.7 and 2.6 times the measured."}, "notes": ["BoltzTraP2 interpolated the bands from 680 irreducible k-points. The sums over the Fermi surface are at 300 K, without spin–orbit coupling. The plasma frequency is Drude's, unscreened. All electrons are taken to have one mean free path λ, which isn't calculated. Correlations that make electrons heavier are left out."], "values": {"plasma_frequency_eV": 4.9, "rms_fermi_velocity_1e5_m_per_s": 6.78, "resistivity_times_mean_free_path_1e-16_ohm_m2": 15.3, "lowest_plasma_frequency_eV": 4.28, "highest_plasma_frequency_eV": 5.19, "resistivity_times_mean_free_path_along_best_axis_1e-16_ohm_m2": 13.6, "resistivity_times_mean_free_path_along_worst_axis_1e-16_ohm_m2": 20.3}, "structure": {"origin_choice": 2, "cell": {"a": 4.297, "c": 10.6}, "sites": [["La", "2c", 0.25, 0.25, 0.224], ["Cu", "2a", 0.75, 0.25, 0], ["Cu", "2c", 0.25, 0.25, 0.6529], ["In", "2b", 0.75, 0.25, 0.5], ["Ge", "2c", 0.25, 0.25, 0.8787]], "relaxed_in": "r²SCAN", "starting_structure": "a guess, made by putting other elements into a known structure and scaling its cell"}, "ground_state": {"method": "r²SCAN", "program": "dft", "energy_above_hull_meV_per_atom": 0, "magnetic_order": "none"}, "notes_on_the_results": {"notes": ["The plasma frequency is 5.19 eV in the ab plane and 4.28 along c, with a root mean square of 4.90. On their own k-mesh, these sums have 0.39 states per eV and atom at the Fermi level.", "The resistivity times λ is 13.6 × 10⁻¹⁶ Ω m² in the ab plane and 20.3 along c, with a harmonic mean of 15.3."]}, "run_times": {"this_property": ["r²SCAN single point with band energies (10 atoms, 256 k-points, bands at 50 k-points): 18 s on 4 vCPUs (AMD EPYC).", "r²SCAN single point with band energies, 6 runs (10 atoms, 256 k-points): from 10 s (bands at 115 k-points) to 27 s (bands at 320 k-points) on 16 vCPUs, summing to 1.9 min.", "BoltzTraP2, band interpolation and Boltzmann transport, 4 runs (10 atoms, 6 bands): from 6 s (115 irreducible k-points) to 10 s (680 irreducible k-points) on 4 vCPUs (AMD EPYC), summing to 32 s.", "Together these used 34 vCPU-minutes."]}}